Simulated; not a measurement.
{"material": "P-4m2 Ga₂AsP(112) [zincblende (110)] on P6₃/mmc MoS₂(0001)", "family": "junctions of semiconductors and insulators", "design": {"substrate": "MoS2", "film": "Ga2AsP", "fit": 1}, "method": "One abrupt interface between two stoichiometric slabs in vacuum, at 0 K, with the film strained to the substrate. Indices are on the axes of each space group's standard setting. Each crystal was relaxed beforehand in r²SCAN+rVV10 in VASP. The learned potential PET-MAD ranked its faces and endings, and with D3 chose the arrangement, and but for magnetic metals and some other magnets set the film's thinning and inner displacements and each slab's far face, which DFT holds as they are. r²SCAN+rVV10 in our DFT code (PAW, 480 eV, dipole correction) relaxed up to 6 Å on each side of the interface, and the same atoms of each slab alone, for up to three pairs of endings. The values are those of the pair with the highest work of separation less the cost of its two cuts, which is the potential's less what the bare slabs gain in DFT. Band edges are those of the unstrained bulk crystals in HSE06, plus any spin–orbit shift from r²SCAN in VASP, lined up by the atoms' potentials in each slab's middle, and followed to the interface along any field there.", "check_against_measurements": {"summary": "The valence offsets were compared with published measurements on 103 pairs, whatever face was measured, and the conduction offsets on 40, many of them derived from measured gaps. They were 0.91 and 0.93 eV off (root mean square). Half of the valence offsets were within 0.38 eV, but 19 missed by over 1 eV, and the worst by 3.9 eV. Sorted afterwards, those with a face that is said to be made neutral by a partly filled plane, or with a warning of a field, did no better than predicting no change, and those with a gap of over 6 eV were about 1.2 eV off. The work and the dipole are unchecked. About a fifth of the library was added after this comparison: most of its magnets, ordered alloys and semimetals, every crystal of over 24 atoms, and those with Pr, Nd or a noble gas.", "properties": {"valence offset": {"bar": "missed, with a mean error in a change of 0.92 eV, against a bar of 0.35 and 1.76 for predicting no change", "least_change_taken_as_resolved": "0.95 eV"}, "conduction offset": {"bar": "missed, with a mean error in a change of 0.70 eV, against a bar of 0.35 and 1.42 for predicting no change", "least_change_taken_as_resolved": "0.95 eV"}}}, "warnings": ["Ga₂AsP is a small ordered cell, which stands for a crystal whose mixed atoms are usually disordered. Its gap and band edges may differ from a random one's by a few tenths of an eV.", "Nothing tests how far the two crystals would react in time, or whether this interface could be grown. Other faces, endings or oxygen contents can give very different values."], "substrate": {"formula": "MoS2", "space_group": "P6_3/mmc", "lattice_lengths_A": [3.175, 3.175, 12.402], "face": "(0001)", "cells_in_the_ending": 1, "outer_planes_before_relaxing": "S, Mo at 1.6 Å", "on_the_relaxed_bare_face": "each element's outermost atom lies at a depth of 0.0 Å for S and 1.6 Å for Mo", "hse06_gap_eV": 1.45, "r2scan_rvv10_gap_without_spin_orbit_coupling_eV": 1.01, "spin_orbit_coupling_included": true, "bare_ionisation_energy_eV": 5.73, "bare_electron_affinity_eV": 4.29}, "film": {"formula": "Ga2AsP", "space_group": "P-4m2", "lattice_lengths_A": [3.912, 3.912, 5.561], "face": "(112)", "cells_in_the_ending": 1, "outer_planes_before_relaxing": "Ga₂AsP, Ga₂AsP at 2.0 Å", "on_the_relaxed_bare_face": "each element's outermost atom lies at a depth of 0.0 Å for As, 0.1 Å for P and 0.7 Å for Ga", "note": "The lattice lengths are the unstrained crystal's, and the bare levels the strained film's.", "hse06_gap_eV": 1.76, "r2scan_rvv10_gap_without_spin_orbit_coupling_eV": 1.45, "spin_orbit_coupling_included": true, "bare_ionisation_energy_eV": 5.38, "bare_electron_affinity_eV": 3.62}, "fit": "2 cells of Ga₂AsP(112) on 10 of MoS₂(0001), with [1-10] along [10-10], in 87.3 Å² and 216 atoms; the film is strained by +1.2% and −0.6% in the plane and +0.1% along its normal", "values": {"valence_offset_eV": 0.23, "conduction_offset_eV": 0.54, "work_of_separation_J_per_m2": 0.26, "shortest_distance_across_A": 3.43, "interface_dipole_eV": -0.12, "alignment": "staggered (type II), with the lower conduction edge in MoS₂ and the higher valence edge in Ga₂AsP"}, "standard_errors": {}, "definitions": {"valence_offset_eV": "The film's valence edge less the substrate's.", "conduction_offset_eV": "The film's conduction edge less the substrate's.", "work_of_separation_J_per_m2": "The energy to part the interface into two relaxed slabs, with the film still strained.", "shortest_distance_across_A": "The shortest distance between an atom of the substrate and one of the film.", "interface_dipole_eV": "How far joining raises the film's levels against the substrate's, from where a common vacuum level puts them."}, "search": ["the learned potential PET-MAD, with D3's dispersion, relaxed 32 placings, and has a work of separation of 0.27 J/m² for this one", "MoS₂ ends, before relaxing and in one cell of its face, in S, Mo at 1.6 Å", "Ga₂AsP ends, before relaxing and in one cell of its face, in Ga₂AsP, Ga₂AsP at 2.0 Å", "Ga₂AsP's indices are on its ordered cell's axes, and its (112) is the (110) face of its parent zincblende"], "other_endings": [], "bonding": "shortest distance across 3.43 Å (As–S, the film's atom first); contacts within 1.17 times their covalent radii and 0.7 Å of both atoms' shortest: none", "structure": {"cell_A": [[-4.762, 2.749, 0.0], [-7.937, -13.747, 0.0], [0.0, 0.0, 60.48]], "symbols": "S Mo S S Mo S S Mo S S Mo S S Mo S S Mo S S Mo S S Mo S S Mo S S Mo S S Mo S S Mo S S Mo S S Mo S S Mo S S Mo S S Mo S S Mo S S Mo S S Mo S S Mo S S Mo S S Mo S S Mo S S Mo S S Mo S S Mo S S Mo S S Mo S S Mo S S Mo S S Mo S S Mo S S Mo S S Mo S S Mo S S Mo S S Mo S S Mo S S Mo S Ga As P Ga Ga As P Ga Ga As P Ga Ga As P Ga Ga As P Ga Ga As P Ga Ga As P Ga Ga As P Ga Ga As P Ga Ga As P Ga Ga As P Ga Ga As P Ga Ga As P Ga Ga As P Ga Ga As P Ga Ga As P Ga Ga As P Ga Ga As P Ga Ga As P Ga Ga As P Ga Ga As P Ga Ga As P Ga Ga As P Ga Ga As P Ga", "substrate_atoms": 120, "positions_from_the_learned_potential_A": [[-7.94, -10.08, 6.85], [-9.53, -9.16, 8.4], [-7.94, -10.08, 9.96], [-9.52, -9.16, 13.01], [-7.94, -10.08, 14.57], [-9.52, -9.16, 16.12], [-7.94, -10.08, 19.21], [-9.52, -9.16, 20.77], [-7.94, -10.08, 22.32], [-9.52, -9.17, 25.37], [-7.92, -10.09, 26.92], [-9.51, -9.17, 28.47], [-9.53, -7.33, 6.85], [-6.35, -9.16, 8.4], [-9.53, -7.33, 9.96], [-6.35, -9.16, 13.01], [-9.52, -7.33, 14.57], [-6.35, -9.16, 16.12], [-9.52, -7.33, 19.21], [-6.35, -9.16, 20.77], [-9.52, -7.33, 22.32], [-6.34, -9.17, 25.36], [-9.52, -7.34, 26.92], [-6.34, -9.16, 28.48], [-6.35, -7.33, 6.85], [-7.94, -6.42, 8.4], [-6.35, -7.33, 9.96], [-7.94, -6.42, 13.01], [-6.35, -7.33, 14.57], [-7.94, -6.42, 16.12], [-6.35, -7.33, 19.21], [-7.94, -6.42, 20.77], [-6.35, -7.33, 22.32], [-7.94, -6.42, 25.36], [-6.35, -7.34, 26.91], [-7.93, -6.42, 28.46], [-7.94, -4.58, 6.85], [-4.76, -6.42, 8.4], [-7.94, -4.58, 9.96], [-4.76, -6.42, 13.01], [-7.94, -4.58, 14.57], [-4.76, -6.42, 16.12], [-7.94, -4.58, 19.21], [-4.76, -6.42, 20.77], [-7.94, -4.58, 22.32], [-4.76, -6.42, 25.35], [-7.94, -4.58, 26.91], [-4.77, -6.4, 28.45], [-4.76, -4.58, 6.85], [-6.35, -3.67, 8.4], [-4.76, -4.58, 9.96], [-6.35, -3.67, 13.01], [-4.76, -4.58, 14.57], [-6.35, -3.67, 16.12], [-4.76, -4.58, 19.21], [-6.35, -3.67, 20.77], [-4.76, -4.58, 22.32], [-6.36, -3.66, 25.35], [-4.77, -4.58, 26.89], [-6.35, -3.67, 28.47], [-6.35, -1.83, 6.85], [-3.18, -3.67, 8.4], [-6.35, -1.83, 9.96], [-3.17, -3.67, 13.01], [-6.35, -1.83, 14.57], [-3.17, -3.67, 16.12], [-6.35, -1.83, 19.21], [-3.17, -3.67, 20.77], [-6.35, -1.83, 22.32], [-3.18, -3.67, 25.34], [-6.36, -1.83, 26.91], [-3.19, -3.66, 28.45], [-3.18, -1.83, 6.85], [-4.76, -0.92, 8.4], [-3.18, -1.83, 9.96], [-4.76, -0.92, 13.01], [-3.17, -1.83, 14.57], [-4.76, -0.92, 16.12], [-3.17, -1.83, 19.21], [-4.76, -0.92, 20.77], [-3.17, -1.83, 22.32], [-4.77, -0.91, 25.35], [-3.18, -1.83, 26.9], [-4.76, -0.92, 28.46], [-4.76, 0.92, 6.85], [-1.59, -0.92, 8.4], [-4.76, 0.92, 9.96], [-1.59, -0.92, 13.01], [-4.76, 0.92, 14.57], [-1.59, -0.92, 16.12], [-4.76, 0.92, 19.21], [-1.59, -0.92, 20.77], [-4.76, 0.92, 22.32], [-1.58, -0.92, 25.35], [-4.76, 0.92, 26.91], [-1.6, -0.93, 28.46], [-9.53, -12.83, 6.85], [-3.18, 1.83, 8.4], [-9.53, -12.83, 9.96], [-3.17, 1.83, 13.01], [-9.52, -12.83, 14.57], [-3.17, 1.83, 16.12], [-9.52, -12.83, 19.21], [-3.17, 1.83, 20.77], [-9.52, -12.83, 22.32], [-11.11, -11.91, 25.36], [-1.58, 0.91, 26.91], [-11.1, -11.92, 28.46], [-11.11, -10.08, 6.85], [-7.94, -11.91, 8.4], [-11.11, -10.08, 9.96], [-7.94, -11.91, 13.01], [-11.11, -10.08, 14.57], [-7.94, -11.91, 16.12], [-11.11, -10.08, 19.21], [-7.94, -11.91, 20.77], [-11.11, -10.08, 22.32], [-7.93, -11.92, 25.36], [-11.11, -10.08, 26.92], [-7.93, -11.92, 28.48], [-3.4, -3.49, 52.96], [-3.35, -1.17, 53.63], [-5.33, -4.68, 53.51], [-1.32, -0.06, 52.92], [-6.41, -4.06, 51.48], [-6.55, -1.62, 51.4], [-4.59, 1.8, 51.36], [-4.35, -0.57, 51.45], [-1.05, -0.26, 49.44], [-5.19, -4.7, 49.44], [-3.21, -1.28, 49.45], [-2.98, -3.66, 49.39], [-4.4, -0.63, 47.51], [-4.58, 1.81, 47.47], [-6.56, -1.63, 47.47], [-6.36, -4.0, 47.44], [-3.01, -3.71, 45.54], [-3.18, -1.28, 45.51], [-5.17, -4.71, 45.51], [-0.99, -0.21, 45.47], [-6.37, -4.05, 43.58], [-6.55, -1.61, 43.54], [-4.57, 1.83, 43.55], [-4.36, -0.54, 43.51], [-1.01, -0.26, 41.62], [-5.16, -4.7, 41.58], [-3.17, -1.26, 41.58], [-2.97, -3.63, 41.55], [-4.38, -0.59, 39.65], [-4.56, 1.84, 39.62], [-6.54, -1.59, 39.62], [-6.34, -3.96, 39.58], [-2.98, -3.68, 37.69], [-3.16, -1.24, 37.66], [-5.15, -4.68, 37.66], [-4.94, -7.05, 37.62], [-6.36, -4.01, 35.73], [-6.56, -1.58, 35.68], [-4.56, 1.87, 35.69], [-4.36, -0.51, 35.68], [-0.98, -0.25, 33.7], [-5.14, -4.68, 33.71], [-3.15, -1.23, 33.76], [-2.95, -3.6, 33.64], [-4.66, -0.39, 32.18], [-8.72, -4.96, 31.52], [-6.64, -1.47, 31.63], [-6.7, -3.76, 32.13], [-7.37, -10.37, 52.96], [-7.32, -8.04, 53.63], [-9.3, -11.55, 53.51], [-5.29, -6.94, 52.92], [-10.38, -10.94, 51.48], [-10.52, -8.5, 51.4], [-8.55, -5.07, 51.36], [-8.31, -7.44, 51.45], [-5.02, -7.14, 49.44], [-9.16, -11.58, 49.44], [-7.18, -8.15, 49.45], [-6.95, -10.53, 49.39], [-8.37, -7.5, 47.51], [-8.54, -5.07, 47.47], [-10.53, -8.5, 47.47], [-10.32, -10.87, 47.44], [-6.97, -10.58, 45.54], [-7.15, -8.15, 45.51], [-9.13, -11.59, 45.51], [-4.96, -7.08, 45.47], [-10.34, -10.92, 43.58], [-10.52, -8.49, 43.54], [-8.53, -5.05, 43.55], [-8.33, -7.42, 43.51], [-4.98, -7.13, 41.62], [-9.12, -11.57, 41.58], [-7.14, -8.13, 41.58], [-6.94, -10.5, 41.55], [-8.35, -7.46, 39.65], [-8.52, -5.03, 39.62], [-10.51, -8.47, 39.62], [-10.3, -10.84, 39.58], [-6.95, -10.55, 37.69], [-7.13, -8.12, 37.66], [-9.11, -11.55, 37.66], [-0.97, -0.17, 37.62], [-10.33, -10.89, 35.73], [-10.52, -8.45, 35.69], [-8.53, -5.01, 35.69], [-8.33, -7.38, 35.69], [-4.95, -7.13, 33.69], [-9.1, -11.56, 33.73], [-7.12, -8.11, 33.77], [-6.92, -10.47, 33.65], [-8.63, -7.28, 32.19], [-4.73, 1.94, 31.52], [-10.62, -8.35, 31.63], [-10.66, -10.62, 32.16]], "relaxed_positions_A": [[-7.94, -10.08, 6.85], [-9.53, -9.16, 8.4], [-7.94, -10.08, 9.96], [-9.52, -9.16, 13.01], [-7.94, -10.08, 14.57], [-9.52, -9.16, 16.12], [-7.94, -10.08, 19.21], [-9.52, -9.16, 20.77], [-7.94, -10.08, 22.32], [-9.52, -9.17, 25.38], [-7.93, -10.09, 26.93], [-9.51, -9.18, 28.48], [-9.53, -7.33, 6.85], [-6.35, -9.16, 8.4], [-9.53, -7.33, 9.96], [-6.35, -9.16, 13.01], [-9.52, -7.33, 14.57], [-6.35, -9.16, 16.12], [-9.52, -7.33, 19.21], [-6.35, -9.16, 20.77], [-9.52, -7.33, 22.32], [-6.34, -9.17, 25.37], [-9.52, -7.34, 26.94], [-6.35, -9.16, 28.49], [-6.35, -7.33, 6.85], [-7.94, -6.42, 8.4], [-6.35, -7.33, 9.96], [-7.94, -6.42, 13.01], [-6.35, -7.33, 14.57], [-7.94, -6.42, 16.12], [-6.35, -7.33, 19.21], [-7.94, -6.42, 20.77], [-6.35, -7.33, 22.32], [-7.94, -6.42, 25.38], [-6.34, -7.33, 26.92], [-7.93, -6.42, 28.48], [-7.94, -4.58, 6.85], [-4.76, -6.42, 8.4], [-7.94, -4.58, 9.96], [-4.76, -6.42, 13.01], [-7.94, -4.58, 14.57], [-4.76, -6.42, 16.12], [-7.94, -4.58, 19.21], [-4.76, -6.42, 20.77], [-7.94, -4.58, 22.32], [-4.76, -6.42, 25.37], [-7.94, -4.58, 26.93], [-4.77, -6.4, 28.47], [-4.76, -4.58, 6.85], [-6.35, -3.67, 8.4], [-4.76, -4.58, 9.96], [-6.35, -3.67, 13.01], [-4.76, -4.58, 14.57], [-6.35, -3.67, 16.12], [-4.76, -4.58, 19.21], [-6.35, -3.67, 20.77], [-4.76, -4.58, 22.32], [-6.36, -3.66, 25.38], [-4.76, -4.58, 26.91], [-6.35, -3.67, 28.49], [-6.35, -1.83, 6.85], [-3.18, -3.67, 8.4], [-6.35, -1.83, 9.96], [-3.17, -3.67, 13.01], [-6.35, -1.83, 14.57], [-3.17, -3.67, 16.12], [-6.35, -1.83, 19.21], [-3.17, -3.67, 20.77], [-6.35, -1.83, 22.32], [-3.17, -3.67, 25.36], [-6.36, -1.83, 26.93], [-3.19, -3.66, 28.47], [-3.18, -1.83, 6.85], [-4.76, -0.92, 8.4], [-3.18, -1.83, 9.96], [-4.76, -0.92, 13.01], [-3.17, -1.83, 14.57], [-4.76, -0.92, 16.12], [-3.17, -1.83, 19.21], [-4.76, -0.92, 20.77], [-3.17, -1.83, 22.32], [-4.77, -0.91, 25.37], [-3.18, -1.83, 26.91], [-4.76, -0.92, 28.49], [-4.76, 0.92, 6.85], [-1.59, -0.92, 8.4], [-4.76, 0.92, 9.96], [-1.59, -0.92, 13.01], [-4.76, 0.92, 14.57], [-1.59, -0.92, 16.12], [-4.76, 0.92, 19.21], [-1.59, -0.92, 20.77], [-4.76, 0.92, 22.32], [-1.58, -0.92, 25.37], [-4.76, 0.92, 26.93], [-1.6, -0.92, 28.48], [-9.53, -12.83, 6.85], [-3.18, 1.83, 8.4], [-9.53, -12.83, 9.96], [-3.17, 1.83, 13.01], [-9.52, -12.83, 14.57], [-3.17, 1.83, 16.12], [-9.52, -12.83, 19.21], [-3.17, 1.83, 20.77], [-9.52, -12.83, 22.32], [-11.11, -11.91, 25.38], [-1.58, 0.91, 26.92], [-11.1, -11.92, 28.48], [-11.11, -10.08, 6.85], [-7.94, -11.91, 8.4], [-11.11, -10.08, 9.96], [-7.94, -11.91, 13.01], [-11.11, -10.08, 14.57], [-7.94, -11.91, 16.12], [-11.11, -10.08, 19.21], [-7.94, -11.91, 20.77], [-11.11, -10.08, 22.32], [-7.93, -11.92, 25.38], [-11.1, -10.08, 26.94], [-7.94, -11.92, 28.49], [-3.4, -3.49, 52.97], [-3.35, -1.16, 53.64], [-5.34, -4.67, 53.52], [-1.32, -0.06, 52.94], [-6.41, -4.06, 51.5], [-6.56, -1.62, 51.41], [-4.59, 1.8, 51.37], [-4.35, -0.56, 51.46], [-1.05, -0.26, 49.45], [-5.2, -4.7, 49.46], [-3.21, -1.28, 49.47], [-2.99, -3.65, 49.4], [-4.4, -0.62, 47.52], [-4.58, 1.81, 47.48], [-6.56, -1.62, 47.49], [-6.36, -4.0, 47.45], [-3.01, -3.71, 45.56], [-3.18, -1.27, 45.52], [-5.17, -4.71, 45.52], [-1.0, -0.21, 45.49], [-6.38, -4.04, 43.59], [-6.55, -1.61, 43.56], [-4.57, 1.83, 43.56], [-4.36, -0.54, 43.52], [-1.01, -0.25, 41.63], [-5.16, -4.69, 41.59], [-3.17, -1.25, 41.6], [-2.97, -3.63, 41.56], [-4.38, -0.59, 39.67], [-4.56, 1.85, 39.63], [-6.54, -1.59, 39.63], [-6.34, -3.96, 39.6], [-2.99, -3.67, 37.7], [-3.16, -1.24, 37.67], [-5.15, -4.67, 37.67], [-4.94, -7.04, 37.64], [-6.36, -4.01, 35.75], [-6.56, -1.58, 35.69], [-4.56, 1.87, 35.7], [-4.37, -0.51, 35.7], [-0.98, -0.26, 33.71], [-5.14, -4.69, 33.73], [-3.15, -1.23, 33.78], [-2.96, -3.6, 33.65], [-4.65, -0.39, 32.21], [-8.71, -4.96, 31.54], [-6.64, -1.48, 31.65], [-6.71, -3.75, 32.16], [-7.37, -10.36, 52.97], [-7.32, -8.04, 53.64], [-9.31, -11.55, 53.52], [-5.29, -6.93, 52.94], [-10.38, -10.93, 51.5], [-10.52, -8.5, 51.41], [-8.56, -5.07, 51.37], [-8.32, -7.44, 51.46], [-5.02, -7.13, 49.45], [-9.16, -11.57, 49.46], [-7.18, -8.15, 49.47], [-6.96, -10.53, 49.4], [-8.37, -7.5, 47.52], [-8.55, -5.06, 47.48], [-10.53, -8.5, 47.49], [-10.33, -10.87, 47.45], [-6.98, -10.58, 45.56], [-7.15, -8.15, 45.52], [-9.14, -11.58, 45.52], [-4.96, -7.08, 45.49], [-10.34, -10.92, 43.59], [-10.52, -8.48, 43.56], [-8.54, -5.04, 43.56], [-8.33, -7.42, 43.52], [-4.98, -7.13, 41.63], [-9.13, -11.57, 41.59], [-7.14, -8.13, 41.6], [-6.94, -10.5, 41.56], [-8.35, -7.46, 39.67], [-8.53, -5.03, 39.63], [-10.51, -8.46, 39.63], [-10.31, -10.83, 39.6], [-6.96, -10.55, 37.7], [-7.13, -8.11, 37.67], [-9.12, -11.55, 37.67], [-0.97, -0.17, 37.64], [-10.33, -10.89, 35.75], [-10.53, -8.45, 35.7], [-8.53, -5.01, 35.7], [-8.33, -7.38, 35.7], [-4.94, -7.13, 33.71], [-9.11, -11.56, 33.74], [-7.11, -8.11, 33.78], [-6.92, -10.47, 33.66], [-8.62, -7.28, 32.22], [-4.73, 1.93, 31.54], [-10.61, -8.35, 31.64], [-10.67, -10.62, 32.17]], "largest_force_eV_per_A": 0.039}, "run_times": ["structure search with the learned potential PET-MAD and D3 (216 atoms): 300 s on 16 vCPUs (Intel Xeon).", "r²SCAN+rVV10 potentials and edges of a bulk crystal in our DFT code, 2 runs (4 to 6 atoms): 5 to 7 s each on 16 vCPUs (Intel Xeon).", "HSE06 band edges of a bulk crystal in our DFT code, 2 runs (4 to 6 atoms): 6 s each on 16 vCPUs (AMD EPYC).", "r²SCAN+rVV10 relaxation of a slab in our DFT code, 3 runs (96 to 216 atoms): 80 to 2,031 s each on 16 vCPUs (AMD EPYC).", "r²SCAN+rVV10 single point of a slab in our DFT code, 3 runs (96 to 216 atoms): 65 to 508 s each on 16 vCPUs (AMD EPYC, Intel Xeon)."]}